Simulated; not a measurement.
{"formula": "SrPt2Zn", "space_group": "R-3m", "property": "plasma frequency and Fermi velocity", "method": {"name": "r²SCAN", "program": "The DFT code and BoltzTraP2 26.3.1", "known_error": "In our tests on 28 metals, its plasma frequencies missed the measured ones by 13% in the median and were mostly too high, most of all in the magnets Fe and FeSn, at 1.7 and 2.6 times the measured."}, "notes": ["BoltzTraP2 interpolated the bands from 1887 irreducible k-points. The sums over the Fermi surface are at 300 K, without spin–orbit coupling. The plasma frequency is Drude's, unscreened. All electrons are taken to have one mean free path λ, which isn't calculated. Correlations that make electrons heavier are left out."], "structure": {"cell": {"a": 5.642, "c": 24.8}, "sites": [["Sr", "3a", 0, 0, 0], ["Sr", "6c", 0, 0, 0.1393], ["Pt", "18h", 0.1665, 0.8335, 0.2525], ["Zn", "3b", 0, 0, 0.5], ["Zn", "6c", 0, 0, 0.3329]], "relaxed_in": "r²SCAN", "starting_structure": "a guess, made by putting other elements into another crystal's structure, and relaxing or resizing it with learned potentials"}, "values": {"plasma_frequency_eV": 3.46, "rms_fermi_velocity_1e5_m_per_s": 5.15, "resistivity_times_mean_free_path_1e-16_ohm_m2": 21.9, "lowest_plasma_frequency_eV": 3.16, "highest_plasma_frequency_eV": 4.0, "resistivity_times_mean_free_path_along_best_axis_1e-16_ohm_m2": 17.0, "resistivity_times_mean_free_path_along_worst_axis_1e-16_ohm_m2": 25.6}, "ground_state": {"method": "r²SCAN", "program": "dft", "energy_above_hull_meV_per_atom": 0, "magnetic_order": "none"}, "notes_on_the_results": {"notes": ["The plasma frequency is 3.16 eV in the ab plane and 4.00 along c, with a root mean square of 3.46. On their own k-mesh, these sums have 0.33 states per eV and atom at the Fermi level.", "The resistivity times λ is 25.6 × 10⁻¹⁶ Ω m² in the ab plane and 17.0 along c, with a harmonic mean of 21.9."]}, "run_times": {"this_property": ["r²SCAN single point with band energies (12 atoms, 196 k-points, bands at 40 k-points): 28 s on 4 vCPUs (AMD EPYC).", "r²SCAN single point with band energies, 7 runs (12 atoms, 196 k-points): from 14 s (bands at 132 k-points) to 39 s (bands at 943 k-points) on 16 vCPUs (AMD EPYC), summing to 3.3 min.", "BoltzTraP2, band interpolation and Boltzmann transport, 4 runs (12 atoms, 6 bands): from 6 s (40 irreducible k-points) to 31 s (1,887 irreducible k-points) on 4 vCPUs (AMD EPYC), summing to 53 s.", "Together these used 59 vCPU-minutes."]}}